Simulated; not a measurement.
{"property": "nucleation of a metal on a surface: a small cluster, flat against heaped", "metal": "Bi", "atoms": 3, "substrate": "monolayer MoTe₂", "series": ["Bi clusters on monolayer MoTe₂, by the number of atoms", "Clusters of 3 atoms on monolayer MoTe₂, by the metal", "Clusters of 3 Bi atoms, by the substrate"], "slab": "It's one free-standing layer. Its cell has 48 atoms.", "method": "Plane-wave PAW DFT, with a dipole correction, a 2×2 k-mesh and 0.03 eV of Gaussian smearing, from which the energies are extrapolated to none. r²SCAN+rVV10 (cutoff 450 eV) chose the structures. PBEsol (420 eV) and rev-vdW-DF2 (420 eV) relaxed those again wherever they give a value, with no wider search. Each of these has its own lattice constant. In the DFT code each final energy had a search for lower electronic states with collinear spins, which doesn't try every magnetic order. There is no spin–orbit, zero-point or thermal term, and no vibrations were calculated. The free atom is in each method's lowest state, which needn't be the real atom's.", "search": "The learned potentials PET-MAD-S v1.6.0 and PET-OMat-S v1.0.0 (with D3) and a third one relaxed 370 random, grown and altered starts, and any that split or came within 4.3 Å of its periodic image was dropped. r²SCAN+rVV10 at 450 eV on a 1×1 k-mesh shifted off Γ began to relax 10 of their low structures, and went on with 6, of which 3 had the full settings. A potential also chose some of the relaxations' steps, but every structure here ends on DFT's own forces (at most 0.06 eV/Å, or 0.08 in the other relaxed methods).", "definitions": "A cluster is heaped if an atom sits on top of others, or stands over 1.2 Å above one and clearly further from the slab, so an upright one counts. Any other is called flat, and can be tilted, puckered or even three-dimensional. Either may be a saddle. One under which a bond of the slab has parted counts apart, as reacted. Reactions, alloying and defects weren't searched for. But for their difference, the energies are of the lower of flat and heaped, and a positive binding is a gain.", "known_errors": "This method missed our own marks against measurements. In r²SCAN+rVV10, dimers' binding on metals had a median error of 47% (0.09 eV; always guessing the measured median gives 34%), too strong in 6 of 14, with the right sign in 10 of 11 changes over 0.1 eV. Lone atoms' binding, nearly all on metals, had a median error of 26% (0.53 eV; always guessing the measured median gives 15%), too strong in 21 of 26, with the right sign in 48 of 62 changes over 0.1 eV. Whether the flat cluster of six is the lower gave the observed wetting in 50 of 59 pairs, and wrongly said 'wets' in 9 and 'does not wet' in 0, while guessing that metals alone are wetted gets 50. No nitride, silica or passivated face was among these. A search of twice the effort from another seed, on 25 random pairs of this sort, ended over 0.1 eV lower for 8 of 129 structures and as much higher for 1 (by at most 1.2 eV, or 11% of that one's binding against free atoms). It found 6 forms that the first hadn't, and missed 3. With a denser mesh (and a metal one layer thicker) or a wider sheet, the binding per atom of 12 clusters of four against free atoms moved by at most 0.09 eV (2%). Heaped less flat moved by at most 0.11 eV (10% of its mean size), but for one case whose new search missed the lowest heap, by 2.0 eV.", "energies_eV": {"heaped less flat, for the whole cluster (positive if flat is lower)": {"r²SCAN+rVV10": 1.09, "PBEsol": 1.04, "rev-vdW-DF2": 1.01}, "binding per atom, against lone adatoms": {"r²SCAN+rVV10": 1.36, "PBEsol": 1.61, "rev-vdW-DF2": 1.55}, "binding of the last atom, against a lone adatom": {"r²SCAN+rVV10": 2.12, "PBEsol": 2.35, "rev-vdW-DF2": 2.18}, "binding per atom, against free atoms": {"r²SCAN+rVV10": 1.73, "PBEsol": 2.07, "rev-vdW-DF2": 2.01}}, "agreement_on_the_sign": {"heaped less flat, for the whole cluster (positive if flat is lower)": "all 3 methods agree", "binding per atom, against lone adatoms": "all 3 methods agree"}, "structures_in_r²SCAN+rVV10": {"surface_cell_ang": [[14.16, 0.0], [7.08, 12.26]], "flat": {"shape": "planar", "raised_atoms": 0, "distances_between_neighbours_ang": [2.87, 2.89, 2.99], "each_atom's_nearest_in_the_slab_ang": ["Te 3.75", "Te 3.53", "Te 3.78"], "heights_over_the_clean_slab's_highest_atom_but_H_ang": [3.48, 3.44, 3.31], "largest_move_of_a_slab_atom_but_H_ang": 0.02, "bader_charge_e": 0.13, "atoms'_Hirshfeld_moments_muB": [0.6, -0.3, 0.5], "moment_of_the_cell_muB": 1.0, "highest_filled_and_lowest_empty_level_on_the_mesh_from_the_vacuum_eV": [-4.49, -3.74], "binding_within_the_cluster_lifted_off_and_frozen_eV": 4.39, "binding_of_that_frozen_cluster_to_the_slab_eV": 0.8, "distance_to_its_periodic_image_ang": 11.6, "atoms_from_its_middle_ang": ["Bi 0.97 -1.40 0.07", "Bi 0.72 1.48 0.03", "Bi -1.69 -0.07 -0.10"], "nearest_slab_atoms_ang": ["Te 1.38 1.74 -3.42", "Te -0.40 -1.35 -3.42", "Te -2.18 1.75 -3.40"]}, "heaped": {"shape": "planar", "raised_atoms": 1, "distances_between_neighbours_ang": [2.81, 2.86], "each_atom's_nearest_in_the_slab_ang": ["Te 2.91", "Te 4.46", "Te 3.21"], "heights_over_the_clean_slab's_highest_atom_but_H_ang": [2.78, 4.22, 2.96], "largest_move_of_a_slab_atom_but_H_ang": 0.12, "bader_charge_e": 0.05, "atoms'_Hirshfeld_moments_muB": [0.1, -0.2, 0.7], "moment_of_the_cell_muB": 1.0, "highest_filled_and_lowest_empty_level_on_the_mesh_from_the_vacuum_eV": [-4.52, -3.93], "binding_within_the_cluster_lifted_off_and_frozen_eV": 3.29, "binding_of_that_frozen_cluster_to_the_slab_eV": 0.8, "distance_to_its_periodic_image_ang": 9.2, "atoms_from_its_middle_ang": ["Bi -1.47 -2.00 -0.54", "Bi 0.04 -0.04 0.90", "Bi 1.44 2.04 -0.36"], "nearest_slab_atoms_ang": ["Te -1.32 -1.76 -3.43", "Te 0.45 1.30 -3.33"]}}, "lone_adatom": {"binding_against_the_free_atom_eV": {"r²SCAN+rVV10": 0.37, "PBEsol": 0.46, "rev-vdW-DF2": 0.46}, "in_r²SCAN+rVV10": {"each_atom's_nearest_in_the_slab_ang": ["Te 3.54"], "heights_over_the_clean_slab's_highest_atom_but_H_ang": [2.91], "largest_move_of_a_slab_atom_but_H_ang": 0.02, "bader_charge_e": 0.08, "atoms'_Hirshfeld_moments_muB": [2.4], "moment_of_the_cell_muB": 3.0, "highest_filled_and_lowest_empty_level_on_the_mesh_from_the_vacuum_eV": [-4.84, -3.79]}}, "free_atom's_unpaired_electrons": {"r²SCAN+rVV10": 3.0, "PBEsol": 3.0, "rev-vdW-DF2": 3.0, "HSE06+D3(BJ)": 3.0}, "clean_slab_in_r²SCAN+rVV10": {"band_edges_from_the_vacuum_on_a_3x3_mesh_through_Gamma_eV": [-5.07, -3.9]}, "other_runs": "Those of the lone adatom, the clean slab and the other references are in this pair's record of two atoms, and each smaller cluster's in its own.", "run_times": ["relaxations with a learned potential, and not DFT, 3 runs (51 atoms): 1 to 12 s each on one shared H100.", "search for a cluster's structures on the learned potential PET-MAD-S v1.6.0 (51 atoms): 129 s on 8 vCPUs (Intel Xeon).", "search for a cluster's structures on the learned potential PET-OMat-S v1.0.0 (51 atoms): 128 s on 8 vCPUs (Intel Xeon).", "r²SCAN+rVV10 points of a first look at a cluster, in the DFT code, 4 runs (51 atoms): 11 to 13 s each on one H100.", "r²SCAN+rVV10 points of a first look at a cluster (first steps chosen on PET-MAD-S v1.6.0, corrected to them), in the DFT code, 5 runs (51 atoms): 18 to 20 s each on one H100.", "r²SCAN+rVV10 points of a first look at a cluster (first steps chosen on PET-OMat-S v1.0.0, corrected to them), in the DFT code (51 atoms): 17 s on one H100.", "r²SCAN+rVV10 points that relax a cluster (first steps chosen on PET-MAD-S v1.6.0, corrected to them), in the DFT code, 4 runs (51 atoms): 20 to 30 s each on one H100.", "r²SCAN+rVV10 points that relax a cluster, in the DFT code (51 atoms): 27 s on one H100.", "r²SCAN+rVV10 points that relax a cluster, with the search for lower states (first steps chosen on PET-MAD-S v1.6.0, corrected to them), in the DFT code, 3 runs (51 atoms): 33 to 43 s each on one H100.", "PBEsol points that relax a cluster, with the search for lower states (first steps chosen on PET-MAD-S v1.6.0, corrected to them), in the DFT code, 2 runs (51 atoms): 32 to 34 s each on one H100.", "rev-vdW-DF2 points that relax a cluster, with the search for lower states (first steps chosen on PET-MAD-S v1.6.0, corrected to them), in the DFT code, 2 runs (51 atoms): 26 to 34 s each on one H100.", "r²SCAN+rVV10 single points of a cluster lifted off its slab, with the search for lower states, in the DFT code, 2 runs (3 atoms): 10 to 11 s each on one H100."]}